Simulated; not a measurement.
{"material": "amorphous Si₄₅Y₂₆Mg₂₀Ti₉ oxide", "family": "silicate, aluminate and oxynitride glasses", "design": {"Al": 0, "Mg": 20, "Sr": 0, "La": 0, "Y": 26, "Sc": 0, "Ta": 0, "Ti": 9, "nitrogen": 0}, "nominal_atomic_percent": {"Si": 16.85, "Y": 9.74, "Mg": 7.49, "Ti": 3.37, "O": 62.55}, "method": "One small cell of this glass, which a learned potential quenched from the melt. r²SCAN in the DFT code relaxed the atoms without spin, in a cell whose volume the potential had set, and HSE06 was run on the result. A gap lies between a cell's highest filled and lowest empty levels at Γ, so tail and defect states count. The formation energy is from the elements' crystals and O₂ and N₂ molecules, with no correction. The quench is many orders of magnitude faster than any real melt's, and the glass has no hydrogen or pores, so a deposited film may be denser or lighter. This composition may crystallise or unmix when it is really melted.", "check_against_measurements": "None of these values has been checked against measurements.", "atoms_in_the_cell": {"Mg": 6, "O": 52, "Si": 14, "Ti": 3, "Y": 8}, "shows_crystalline_order": false, "formation_energy_ev_per_atom": -3.171, "r2scan_gap_ev": 3.586, "hse06_gap_ev": 4.966, "relaxation": {"converged": true, "steps": 7, "energy_change_ev": -0.133, "largest_force_left_ev_per_angstrom": 0.041}, "structure_from_the_learned_potential": {"cubic_cell_side_angstrom": 10.285, "positions_angstrom": {"Mg": [[7.212, 1.989, 7.255], [0.924, 8.716, 8.327], [2.302, 3.126, 10.223], [7.789, 3.792, 2.497], [5.175, 9.253, 6.584], [9.363, 4.781, 10.019]], "O": [[5.113, 2.104, 1.14], [1.39, 5.02, 3.341], [2.049, 3.148, 8.287], [8.893, 2.348, 8.635], [1.196, 5.06, 6.105], [9.143, 2.719, 3.399], [4.88, 6.362, 2.786], [2.97, 4.908, 0.813], [5.703, 4.767, 0.653], [1.266, 9.751, 6.561], [3.455, 0.789, 7.6], [8.787, 2.136, 6.005], [7.596, 7.988, 8.395], [5.637, 2.52, 6.047], [8.508, 7.269, 4.031], [5.984, 2.82, 9.02], [2.162, 7.145, 4.664], [7.727, 7.923, 1.492], [3.633, 9.773, 5.406], [4.5, 1.757, 3.704], [8.191, 3.423, 0.61], [5.048, 0.281, 9.484], [6.202, 3.594, 3.599], [2.868, 9.002, 9.041], [1.636, 6.666, 8.389], [9.317, 9.77, 8.282], [2.547, 2.479, 2.233], [0.421, 8.792, 0.1], [7.187, 6.479, 6.283], [5.942, 8.282, 4.846], [2.065, 1.891, 5.765], [7.706, 5.69, 2.337], [7.114, 1.182, 4.241], [6.781, 0.024, 7.328], [9.898, 4.95, 8.111], [9.652, 1.078, 0.706], [10.204, 7.324, 6.687], [2.155, 7.295, 1.438], [2.799, 1.145, 0.018], [5.138, 7.483, 7.672], [8.301, 8.833, 5.896], [9.761, 0.388, 4.141], [3.456, 4.673, 4.89], [4.438, 9.687, 2.221], [0.619, 3.865, 0.707], [9.819, 6.145, 1.207], [10.148, 8.108, 2.588], [1.691, 9.873, 2.341], [4.348, 4.78, 8.538], [6.852, 5.429, 8.666], [5.353, 7.439, 0.201], [7.318, 0.994, 10.281]], "Si": [[8.701, 1.573, 4.489], [5.704, 4.455, 9.343], [0.564, 6.032, 7.365], [8.635, 2.057, 10.192], [5.798, 1.55, 10.095], [8.805, 6.975, 2.337], [2.545, 0.396, 6.229], [3.436, 0.2, 9.161], [8.042, 9.305, 7.447], [1.112, 8.557, 1.547], [7.385, 7.643, 5.151], [2.073, 5.522, 4.75], [6.599, 6.805, 7.784], [5.862, 2.241, 4.447]], "Ti": [[1.327, 5.387, 1.526], [3.794, 1.022, 2.044], [6.12, 6.52, 1.477]], "Y": [[3.55, 6.871, 9.429], [3.977, 8.216, 3.696], [4.215, 4.11, 2.666], [0.169, 8.614, 4.91], [8.613, 9.338, 0.096], [0.235, 2.935, 7.207], [3.612, 3.333, 6.796], [0.573, 1.619, 2.45]]}}, "structure_relaxed_by_dft": {"cubic_cell_side_angstrom": 10.285, "positions_angstrom": {"Mg": [[7.219, 1.977, 7.2], [0.916, 8.696, 8.295], [2.292, 3.141, 10.226], [7.766, 3.798, 2.473], [5.177, 9.245, 6.604], [9.376, 4.81, 10.036]], "O": [[5.089, 2.073, 1.146], [1.421, 5.042, 3.35], [2.014, 3.143, 8.291], [8.85, 2.348, 8.593], [1.223, 5.079, 6.124], [9.116, 2.699, 3.362], [4.876, 6.388, 2.758], [2.962, 4.934, 0.828], [5.722, 4.733, 0.706], [1.283, 9.77, 6.553], [3.451, 0.791, 7.626], [8.782, 2.114, 5.961], [7.603, 7.989, 8.396], [5.611, 2.48, 6.011], [8.531, 7.232, 4.05], [5.954, 2.821, 9.031], [2.167, 7.174, 4.67], [7.74, 7.948, 1.524], [3.651, 9.788, 5.419], [4.464, 1.733, 3.674], [8.206, 3.436, 0.586], [5.048, 0.25, 9.488], [6.175, 3.564, 3.571], [2.84, 9.004, 9.071], [1.651, 6.602, 8.459], [9.325, 9.779, 8.267], [2.526, 2.496, 2.217], [0.377, 8.798, 0.103], [7.205, 6.472, 6.31], [5.969, 8.265, 4.86], [2.103, 1.91, 5.785], [7.751, 5.69, 2.321], [7.102, 1.163, 4.215], [6.796, 0.02, 7.32], [9.886, 4.951, 8.103], [9.664, 1.093, 0.632], [10.264, 7.363, 6.756], [2.147, 7.319, 1.387], [2.812, 1.154, 0.026], [5.125, 7.473, 7.663], [8.312, 8.83, 5.897], [9.766, 0.379, 4.114], [3.466, 4.696, 4.9], [4.386, 9.655, 2.197], [0.616, 3.888, 0.721], [9.839, 6.189, 1.173], [10.184, 8.112, 2.617], [1.705, 9.912, 2.276], [4.322, 4.786, 8.609], [6.837, 5.433, 8.695], [5.444, 7.386, 0.157], [7.312, 1.006, 0.006]], "Si": [[8.688, 1.552, 4.449], [5.689, 4.463, 9.385], [0.584, 6.031, 7.396], [8.621, 2.068, 10.159], [5.786, 1.539, 10.094], [8.83, 6.983, 2.33], [2.564, 0.414, 6.241], [3.435, 0.194, 9.174], [8.052, 9.3, 7.444], [1.107, 8.571, 1.534], [7.41, 7.616, 5.165], [2.093, 5.553, 4.765], [6.583, 6.805, 7.801], [5.841, 2.205, 4.408]], "Ti": [[1.319, 5.397, 1.544], [3.742, 0.987, 2.022], [6.147, 6.516, 1.484]], "Y": [[3.514, 6.876, 9.565], [4.021, 8.215, 3.732], [4.187, 4.086, 2.661], [0.17, 8.618, 4.925], [8.6, 9.338, 0.077], [0.224, 2.934, 7.19], [3.597, 3.364, 6.823], [0.558, 1.638, 2.402]]}}, "run_times": ["a learned potential's quench at 7 K/ps in LAMMPS, 4 melts to a run, 4 runs (398 to 403 atoms): 3,920 to 4,478 s each on 4 vCPUs (AMD EPYC).", "a learned potential's quench of 6 small cells in LAMMPS (80 atoms): 271 s on 4 vCPUs (AMD EPYC).", "r²SCAN relaxation, 6 runs (80 to 83 atoms): 29 to 85 s each on 16 vCPUs (AMD EPYC, Intel Xeon).", "r²SCAN single point, 6 runs (80 to 83 atoms): 6 to 9 s each on 16 vCPUs (AMD EPYC, Intel Xeon).", "HSE06 single point, 6 runs (80 to 83 atoms): 14 to 29 s each on 16 vCPUs (AMD EPYC, Intel Xeon)."]}